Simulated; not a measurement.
{"material": "I4/mmm ZrH₂(101) on I4mm Pb₂ZrTiO₆(110) [perovskite (100)]", "family": "metals on semiconductors and insulators", "design": {"substrate": "Pb2ZrTiO6", "film": "ZrH2", "fit": 1}, "method": "One abrupt interface between two stoichiometric slabs in vacuum, at 0 K, with the film strained to the substrate. Indices are on the axes of each space group's standard setting. Each crystal was relaxed beforehand in r²SCAN+rVV10 in VASP. The learned potential PET-MAD ranked its faces and endings, and with D3 chose the arrangement, and but for magnetic metals and some other magnets set the film's thinning and inner displacements and each slab's far face, which DFT holds as they are. r²SCAN+rVV10 in our DFT code (PAW, 480 eV, dipole correction) relaxed up to 6 Å on each side of the interface, and the same atoms of each slab alone, for up to three pairs of endings. The values are those of the pair with the highest work of separation less the cost of its two cuts, which is the potential's less what the bare slabs gain in DFT. Band edges are those of the unstrained bulk crystals in HSE06, plus any spin–orbit shift, lined up by the atoms' potentials in each slab's middle, and followed to the interface along any field there. The spin–orbit shifts of Pb₂ZrTiO₆ are HSE06's own, on that build. They're how far the whole zone's edges move, against the mean potential, when the coupling is turned on.", "check_against_measurements": {"summary": "The barriers were compared with published measurements on 249 pairs, whatever face was measured and with a pair's two barriers related by its measured gap, and were 0.45 eV off for electrons and 0.53 for holes (root mean square), with the largest misses on wide gaps. Their differences between two substrates under one metal beat predicting none, though for electrons only narrowly without the gaps of over 5 eV, but those between two metals on one substrate didn't: they were 0.44 eV off against 0.38, though 70% of those measured at 0.2 eV or more had the right sign. The works were compared with those of 62 pairs, mostly from liquid drops on ceramics or glass and then raised by 28% (the median by which the solid metals' calculated surface energies exceed their liquids' measured surface tensions), and were 0.76 J/m² too high on average, most of all on nitrides, SiC and diamond, and their differences were worse than predicting none (1.04 against 0.54 J/m²). The dipole is unchecked. Where two metals' barriers were calculated to differ by 0.65 eV or more, the measured difference was typically a third of that, so a ranking of metals is the calculation's, and may not hold in real contacts. The 25 electron barriers that were calculated at 0.6 eV or less, with 1.5 eV or more for holes, were 0.5 eV too low on average. About a fifth of the library was added after this comparison: most of its magnets, ordered alloys and semimetals, every crystal of over 24 atoms, and those with Pr, Nd or a noble gas. Eleven electron barriers with those metals, seven of them Cr's, were then 0.77 eV off, or 0.43 without Cr on BN, which was 2.2 eV too low. Three more were stopped unfinished.", "properties": {"electron barrier": {"bar": "missed, with an error in a change of substrate of 0.63 eV, against a bar of 0.40 and 1.31 for predicting no change", "least_change_taken_as_resolved": "0.65 eV"}, "hole barrier": {"bar": "missed, with an error in a change of substrate of 0.80 eV, against a bar of 0.40 and 1.71 for predicting no change", "least_change_taken_as_resolved": "0.8 eV"}}, "failed": {"a barrier's change between two metals on one substrate": "an error of 0.44 eV, against a bar of 0.40 and 0.38 for predicting no change", "work of separation": "an error in a change of 1.04 J/m², against a bar of 0.45 and 0.54 for predicting no change"}}, "known_limit": "Against measurements of liquid metals on crystals with a gap, this method's works of separation did worse than predicting no change. They are those of ideal, clean faces, and can be many times the measured ones, above all on diamond, SiC and nitrides. Our DFT code often warns that a k-mesh, which is shifted off Γ, lacks the crystal's symmetry. For 107 bulk crystals with that warning, the HSE06 gaps were within 0.1 eV of VASP's. Its effect on the slabs is untested.", "warnings": ["Pb₂ZrTiO₆ is a small ordered cell, which stands for a crystal whose mixed atoms are usually disordered. Its gap and band edges may differ from a random one's by a few tenths of an eV.", "Nothing tests how far the two crystals would react in time, or whether this interface could be grown. Other faces, endings or oxygen contents can give very different values."], "caution": "Some of these results are doubtful; see the notes after them.", "substrate": {"formula": "Pb2ZrTiO6", "space_group": "I4mm", "lattice_lengths_A": [5.683, 5.683, 8.287], "face": "(110)", "cells_in_the_ending": 1, "outer_planes_before_relaxing": "ZrTiO₄, Pb₂O₂ at 2.0 Å", "on_the_relaxed_bare_face": "each element's outermost atom lies at a depth of 0.0 Å for O, 0.2 Å for Zr, 0.3 Å for Ti and 1.7 Å for Pb", "hse06_gap_eV": 3.11, "r2scan_rvv10_gap_without_spin_orbit_coupling_eV": 2.58, "spin_orbit_coupling_included": true, "bare_ionisation_energy_eV": 5.91, "bare_electron_affinity_eV": 2.8}, "film": {"formula": "ZrH2", "space_group": "I4/mmm", "lattice_lengths_A": [3.508, 3.508, 4.443], "face": "(101)", "cells_in_the_ending": 1, "outer_planes_before_relaxing": "H, Zr at 0.7 Å, H at 1.4 Å, H at 2.8 Å", "on_the_relaxed_bare_face": "each element's outermost atom lies at a depth of 0.0 Å for H and 0.8 Å for Zr", "note": "The lattice lengths are the unstrained crystal's, and the bare levels the strained film's.", "bare_work_function_eV": 3.76}, "fit": "10 cells of ZrH₂(101) on 3 of Pb₂ZrTiO₆(110), with [10-1] along [1-11], in 99.9 Å² and 270 atoms; the film is strained by +2.6% and −1.9% in the plane and −0.1% along its normal", "values": {"electron_barrier_eV": 0.01, "hole_barrier_eV": 3.1, "work_of_separation_J_per_m2": 1.69, "shortest_distance_across_A": 2.02, "interface_dipole_eV": 0.95}, "standard_errors": {"electron_barrier_eV": 0.2, "hole_barrier_eV": 0.2, "interface_dipole_eV": 0.2}, "definitions": {"electron_barrier_eV": "The substrate's conduction edge less the Fermi level.", "hole_barrier_eV": "The Fermi level less the substrate's valence edge.", "work_of_separation_J_per_m2": "The energy to part the interface into two relaxed slabs, with the film still strained.", "shortest_distance_across_A": "The shortest distance between an atom of the substrate and one of the film.", "interface_dipole_eV": "How far joining raises the film's levels against the substrate's, from where a common vacuum level puts them.", "standard_errors": "Rough allowances for tied endings, a field in a slab, charge in r²SCAN's bands or a semimetal's gap on the k-mesh. They aren't statistical, and leave out the method's own error."}, "search": ["the learned potential PET-MAD, with D3's dispersion, relaxed 32 placings of 2 pairs of endings, and has a work of separation of 1.62 J/m² for this one", "Pb₂ZrTiO₆ ends, before relaxing and in one cell of its face, in ZrTiO₄, Pb₂O₂ at 2.0 Å", "ZrH₂ ends, before relaxing and in one cell of its face, in H, Zr at 0.7 Å, H at 1.4 Å, H at 2.8 Å", "Pb₂ZrTiO₆'s indices are on its ordered cell's axes, and its (110) is the (100) face of its parent perovskite"], "other_endings": ["in the same DFT with Pb₂ZrTiO₆ ending in Pb₂O₂, ZrTiO₄ at 2.1 Å, which ranks 0.65 J/m² behind: electron barrier 0.25 eV, hole barrier 2.87 eV, dipole +1.03 eV and work of separation 1.06 J/m², with a bare ionisation energy of 5.60 eV for Pb₂ZrTiO₆ and Zr–O nearest across (its joined cell's furthest atom, of O, moved 0.66 Å)"], "bonding": "shortest distance across 2.02 Å (H–Ti, the film's atom first); contacts within 1.17 times their covalent radii and 0.7 Å of both atoms' shortest: H–Ti 1.0 per nm² at 2.02 Å, H–Zr 3.0 per nm² at 2.09–2.24 Å, Zr–O 10.0 per nm² at 2.15–2.46 Å", "structure": {"cell_A": [[5.772, 0.0, 0.0], [-0.53, 17.308, 0.0], [0.0, 0.0, 43.2]], "symbols": "O Pb Pb O Zr Ti O O O O O Pb Pb O Zr Ti O O O O O Pb Pb O Zr Ti O O O O O Pb Pb O Zr Ti O O O O O Pb Pb O Zr Ti O O O O O Pb Pb O Zr Ti O O O O O Pb Pb O Zr Ti O O O O O Pb Pb O Zr Ti O O O O O Pb Pb O Zr Ti O O O O O Pb Pb O Zr Ti O O O O O Pb Pb O Zr Ti O O O O O Pb Pb O Zr Ti O O O O O Pb Pb O Zr Ti O O O O O Pb Pb O Zr Ti O O O O O Pb Pb O Zr Ti O O O O H Zr H H Zr H H Zr H H Zr H H Zr H H Zr H H Zr H H Zr H H Zr H H Zr H H Zr H H Zr H H Zr H H Zr H H Zr H H Zr H H Zr H H Zr H H Zr H H Zr H H Zr H H Zr H H Zr H H Zr H H Zr H H Zr H H Zr H H Zr H H Zr H H Zr H H Zr H H Zr H H Zr H H Zr H H Zr H H Zr H H Zr H H Zr H H Zr H H Zr H", "substrate_atoms": 150, "positions_from_the_learned_potential_A": [[4.8, 1.56, 6.72], [4.09, 3.87, 6.82], [1.29, 1.43, 6.75], [1.72, 3.7, 6.85], [4.5, 1.13, 8.72], [1.47, 4.09, 8.67], [3.43, 2.86, 8.77], [-0.03, 5.16, 8.62], [2.82, 5.53, 8.64], [0.63, 2.26, 8.82], [1.74, 3.92, 10.68], [1.43, 1.33, 10.83], [4.18, 4.1, 10.78], [4.72, 1.11, 10.81], [1.51, 4.14, 12.76], [4.49, 1.24, 12.76], [0.11, 5.5, 12.76], [3.18, 2.52, 12.76], [0.28, 2.45, 12.76], [3.16, 5.42, 12.76], [4.69, 1.05, 14.71], [4.25, 4.28, 14.77], [1.45, 1.39, 14.77], [1.72, 3.93, 14.83], [4.48, 1.25, 16.78], [1.52, 4.12, 16.78], [3.08, 2.61, 16.78], [0.2, 5.4, 16.78], [3.07, 5.33, 16.78], [0.36, 2.53, 16.78], [1.72, 3.93, 18.73], [1.45, 1.39, 18.79], [4.25, 4.28, 18.79], [4.69, 1.05, 18.85], [1.58, 4.13, 20.78], [4.46, 1.23, 20.78], [0.09, 5.43, 20.91], [3.17, 2.54, 20.78], [0.24, 2.49, 20.95], [3.14, 5.48, 20.74], [4.41, 0.92, 22.75], [4.51, 4.31, 22.73], [1.46, 1.38, 22.73], [1.92, 4.13, 22.86], [4.53, 1.33, 24.75], [1.7, 4.09, 24.71], [2.97, 2.63, 25.08], [0.17, 4.93, 25.24], [2.91, 5.61, 25.09], [0.21, 2.64, 24.2], [4.63, 7.33, 6.72], [3.92, 9.64, 6.82], [1.12, 7.2, 6.75], [1.54, 9.47, 6.85], [4.32, 6.9, 8.72], [1.29, 9.86, 8.67], [3.26, 8.63, 8.77], [-0.2, 10.93, 8.62], [2.64, 11.3, 8.64], [0.45, 8.03, 8.82], [1.57, 9.69, 10.68], [1.26, 7.1, 10.83], [4.01, 9.87, 10.78], [4.54, 6.88, 10.81], [1.33, 9.91, 12.76], [4.32, 7.01, 12.76], [-0.07, 11.27, 12.76], [3.0, 8.28, 12.76], [0.1, 8.22, 12.76], [2.98, 11.19, 12.76], [4.51, 6.82, 14.71], [4.07, 10.05, 14.77], [1.27, 7.16, 14.77], [1.54, 9.7, 14.83], [4.31, 7.02, 16.78], [1.34, 9.89, 16.78], [2.9, 8.38, 16.78], [0.03, 11.17, 16.78], [2.9, 11.1, 16.78], [0.18, 8.3, 16.78], [1.54, 9.7, 18.73], [1.27, 7.16, 18.79], [4.07, 10.05, 18.79], [4.51, 6.82, 18.85], [1.32, 9.89, 20.79], [4.29, 7.02, 20.76], [-0.15, 11.21, 20.85], [3.03, 8.34, 20.83], [0.12, 8.15, 20.75], [2.89, 11.23, 20.98], [4.53, 6.85, 22.82], [4.18, 10.03, 22.64], [1.18, 7.11, 22.8], [1.24, 9.46, 22.86], [4.2, 7.2, 24.84], [1.49, 9.9, 24.72], [3.04, 8.78, 25.09], [0.03, 11.15, 25.03], [2.8, 11.15, 24.16], [0.28, 8.03, 25.08], [4.45, 13.1, 6.72], [3.74, 15.41, 6.82], [0.94, 12.97, 6.75], [1.36, 15.24, 6.85], [4.14, 12.67, 8.72], [1.12, 15.63, 8.67], [3.08, 14.4, 8.77], [-0.38, 16.7, 8.62], [2.46, 17.07, 8.64], [0.27, 13.8, 8.82], [1.39, 15.46, 10.68], [1.08, 12.87, 10.83], [3.83, 15.64, 10.78], [4.37, 12.65, 10.81], [1.15, 15.67, 12.76], [4.14, 12.78, 12.76], [-0.25, 17.03, 12.76], [2.82, 14.05, 12.76], [-0.08, 13.99, 12.76], [2.8, 16.96, 12.76], [4.34, 12.59, 14.71], [3.89, 15.82, 14.77], [1.09, 12.93, 14.77], [1.36, 15.47, 14.83], [4.13, 12.79, 16.78], [1.17, 15.66, 16.78], [2.73, 14.15, 16.78], [-0.15, 16.94, 16.78], [2.72, 16.87, 16.78], [0.0, 14.07, 16.78], [1.36, 15.47, 18.73], [1.09, 12.93, 18.79], [3.89, 15.82, 18.79], [4.34, 12.59, 18.85], [1.16, 15.65, 20.81], [4.21, 12.85, 20.76], [-0.23, 17.05, 20.89], [2.8, 14.05, 20.82], [-0.12, 14.04, 20.7], [2.81, 16.92, 20.73], [4.29, 12.83, 22.73], [3.88, 15.87, 22.75], [1.74, 12.85, 22.96], [1.45, 15.54, 22.93], [4.55, 12.77, 24.7], [1.08, 15.98, 24.82], [2.79, 13.47, 25.24], [0.47, 0.07, 24.93], [2.82, 16.72, 25.05], [-0.09, 14.44, 25.1], [3.51, 1.28, 36.48], [5.45, 1.26, 35.64], [1.66, 1.22, 34.99], [5.69, 1.08, 33.62], [1.9, 1.03, 32.87], [3.87, 1.01, 32.19], [2.05, 0.94, 30.8], [4.02, 0.9, 30.13], [0.2, 0.87, 29.44], [4.11, 0.85, 28.07], [2.75, 16.44, 27.28], [2.23, 0.78, 26.82], [0.57, 3.01, 36.48], [2.52, 2.99, 35.64], [4.49, 2.95, 34.99], [2.75, 2.81, 33.62], [4.73, 2.76, 32.87], [0.94, 2.75, 32.19], [4.87, 2.66, 30.8], [1.05, 2.64, 30.12], [3.01, 2.59, 29.44], [1.07, 2.58, 28.01], [0.33, 0.7, 27.38], [5.01, 2.36, 26.66], [3.41, 4.74, 36.48], [5.35, 4.73, 35.64], [1.56, 4.69, 34.99], [5.59, 4.54, 33.62], [1.79, 4.5, 32.87], [3.77, 4.48, 32.19], [1.93, 4.38, 30.8], [3.89, 4.35, 30.14], [0.05, 4.34, 29.4], [3.91, 4.24, 28.03], [3.04, 2.51, 27.34], [1.98, 4.17, 26.78], [0.47, 6.47, 36.48], [2.41, 6.46, 35.64], [4.39, 6.42, 34.99], [2.65, 6.27, 33.62], [4.63, 6.23, 32.87], [0.83, 6.21, 32.19], [4.77, 6.11, 30.8], [0.95, 6.08, 30.12], [2.91, 6.06, 29.46], [0.97, 5.99, 28.0], [0.03, 4.29, 27.25], [4.81, 6.2, 26.73], [3.3, 8.21, 36.48], [5.24, 8.19, 35.64], [1.45, 8.15, 34.99], [5.48, 8.0, 33.62], [1.69, 7.96, 32.87], [3.66, 7.94, 32.19], [1.85, 7.84, 30.8], [3.82, 7.82, 30.13], [0.01, 7.8, 29.43], [3.94, 7.69, 28.07], [2.95, 5.92, 27.39], [2.08, 7.63, 26.9], [0.36, 9.94, 36.48], [2.3, 9.92, 35.64], [4.28, 9.88, 34.99], [2.54, 9.73, 33.62], [4.52, 9.69, 32.87], [0.72, 9.67, 32.19], [4.69, 9.58, 30.79], [0.9, 9.55, 30.13], [2.86, 9.52, 29.42], [1.03, 9.49, 28.07], [0.15, 7.79, 27.31], [4.91, 9.44, 26.81], [3.2, 11.67, 36.48], [5.14, 11.65, 35.64], [1.34, 11.61, 34.99], [5.37, 11.47, 33.62], [1.58, 11.42, 32.87], [3.56, 11.4, 32.19], [1.76, 11.31, 30.8], [3.72, 11.28, 30.11], [-0.1, 11.25, 29.41], [3.8, 11.21, 28.0], [3.0, 9.36, 27.33], [1.97, 11.02, 26.61], [0.26, 13.4, 36.48], [2.2, 13.38, 35.64], [4.18, 13.34, 34.99], [2.43, 13.2, 33.62], [4.42, 13.15, 32.87], [0.62, 13.13, 32.19], [4.58, 13.04, 30.8], [0.77, 13.0, 30.13], [2.72, 12.99, 29.42], [0.84, 12.91, 28.02], [0.03, 11.14, 27.3], [4.73, 12.83, 26.81], [3.09, 15.13, 36.48], [5.03, 15.11, 35.64], [1.24, 15.07, 34.99], [5.27, 14.93, 33.62], [1.48, 14.88, 32.87], [3.45, 14.86, 32.19], [1.64, 14.77, 30.8], [3.6, 14.74, 30.12], [-0.22, 14.71, 29.45], [3.67, 14.66, 28.01], [2.75, 12.94, 27.28], [1.78, 14.74, 26.8], [0.15, 16.86, 36.48], [2.09, 16.84, 35.64], [4.07, 16.8, 34.99], [2.33, 16.66, 33.62], [4.31, 16.61, 32.87], [0.51, 16.59, 32.19], [4.47, 16.5, 30.8], [0.67, 16.47, 30.13], [2.63, 16.44, 29.41], [0.8, 16.35, 28.09], [-0.11, 14.62, 27.35], [4.68, 16.29, 26.85]], "relaxed_positions_A": [[4.8, 1.56, 6.72], [4.09, 3.87, 6.82], [1.29, 1.43, 6.75], [1.72, 3.7, 6.85], [4.5, 1.13, 8.72], [1.47, 4.09, 8.67], [3.43, 2.86, 8.77], [-0.03, 5.16, 8.62], [2.82, 5.53, 8.64], [0.63, 2.26, 8.82], [1.74, 3.92, 10.68], [1.43, 1.33, 10.83], [4.18, 4.1, 10.78], [4.72, 1.11, 10.81], [1.51, 4.14, 12.76], [4.49, 1.24, 12.76], [0.11, 5.5, 12.76], [3.18, 2.52, 12.76], [0.28, 2.45, 12.76], [3.16, 5.42, 12.76], [4.69, 1.05, 14.71], [4.25, 4.28, 14.77], [1.45, 1.39, 14.77], [1.72, 3.93, 14.83], [4.48, 1.25, 16.78], [1.52, 4.12, 16.78], [3.08, 2.61, 16.78], [0.2, 5.4, 16.78], [3.07, 5.33, 16.78], [0.36, 2.53, 16.78], [1.72, 3.93, 18.73], [1.45, 1.39, 18.79], [4.25, 4.28, 18.79], [4.69, 1.05, 18.85], [1.57, 4.15, 20.81], [4.46, 1.23, 20.79], [0.09, 5.44, 20.9], [3.16, 2.5, 20.75], [0.23, 2.47, 20.9], [3.14, 5.48, 20.71], [4.38, 0.9, 22.73], [4.5, 4.26, 22.89], [1.46, 1.43, 22.72], [1.93, 4.03, 22.86], [4.5, 1.3, 24.75], [1.68, 4.09, 24.78], [3.02, 2.66, 25.07], [0.13, 5.0, 25.19], [2.91, 5.62, 25.05], [0.15, 2.65, 24.13], [4.63, 7.33, 6.72], [3.92, 9.64, 6.82], [1.12, 7.2, 6.75], [1.54, 9.47, 6.85], [4.32, 6.9, 8.72], [1.29, 9.86, 8.67], [3.26, 8.63, 8.77], [-0.2, 10.93, 8.62], [2.64, 11.3, 8.64], [0.45, 8.03, 8.82], [1.57, 9.69, 10.68], [1.26, 7.1, 10.83], [4.01, 9.87, 10.78], [4.54, 6.88, 10.81], [1.33, 9.91, 12.76], [4.32, 7.01, 12.76], [-0.07, 11.27, 12.76], [3.0, 8.28, 12.76], [0.1, 8.22, 12.76], [2.98, 11.19, 12.76], [4.51, 6.82, 14.71], [4.07, 10.05, 14.77], [1.27, 7.16, 14.77], [1.54, 9.7, 14.83], [4.31, 7.02, 16.78], [1.34, 9.89, 16.78], [2.9, 8.38, 16.78], [0.03, 11.17, 16.78], [2.9, 11.1, 16.78], [0.18, 8.3, 16.78], [1.54, 9.7, 18.73], [1.27, 7.16, 18.79], [4.07, 10.05, 18.79], [4.51, 6.82, 18.85], [1.32, 9.9, 20.8], [4.31, 7.0, 20.78], [-0.14, 11.22, 20.83], [3.05, 8.33, 20.84], [0.14, 8.15, 20.72], [2.91, 11.21, 20.91], [4.54, 6.89, 22.81], [4.17, 10.02, 22.64], [1.2, 7.12, 22.8], [1.25, 9.46, 22.86], [4.24, 7.17, 24.84], [1.49, 9.88, 24.74], [3.07, 8.77, 25.01], [0.11, 11.18, 25.02], [2.82, 11.16, 24.13], [0.3, 8.06, 25.04], [4.45, 13.1, 6.72], [3.74, 15.41, 6.82], [0.94, 12.97, 6.75], [1.36, 15.24, 6.85], [4.14, 12.67, 8.72], [1.12, 15.63, 8.67], [3.08, 14.4, 8.77], [-0.38, 16.7, 8.62], [2.46, 17.07, 8.64], [0.27, 13.8, 8.82], [1.39, 15.46, 10.68], [1.08, 12.87, 10.83], [3.83, 15.64, 10.78], [4.37, 12.65, 10.81], [1.15, 15.67, 12.76], [4.14, 12.78, 12.76], [-0.25, 17.03, 12.76], [2.82, 14.05, 12.76], [-0.08, 13.99, 12.76], [2.8, 16.96, 12.76], [4.34, 12.59, 14.71], [3.89, 15.82, 14.77], [1.09, 12.93, 14.77], [1.36, 15.47, 14.83], [4.13, 12.79, 16.78], [1.17, 15.66, 16.78], [2.73, 14.15, 16.78], [-0.15, 16.94, 16.78], [2.72, 16.87, 16.78], [0.0, 14.07, 16.78], [1.36, 15.47, 18.73], [1.09, 12.93, 18.79], [3.89, 15.82, 18.79], [4.34, 12.59, 18.85], [1.15, 15.64, 20.81], [4.2, 12.83, 20.8], [-0.24, 17.04, 20.88], [2.82, 14.07, 20.81], [-0.1, 14.02, 20.67], [2.81, 16.91, 20.7], [4.32, 12.8, 22.73], [3.86, 15.84, 22.73], [1.69, 12.85, 23.07], [1.45, 15.55, 22.93], [4.51, 12.73, 24.75], [1.03, 15.98, 24.79], [2.78, 13.53, 25.24], [0.46, 0.1, 24.96], [2.78, 16.69, 25.03], [-0.09, 14.45, 25.08], [3.47, 1.4, 36.49], [5.41, 1.39, 35.65], [1.62, 1.35, 35.0], [5.65, 1.2, 33.63], [1.86, 1.16, 32.88], [3.83, 1.14, 32.2], [2.04, 1.0, 30.81], [4.01, 0.94, 30.12], [0.2, 0.91, 29.42], [4.11, 0.89, 28.08], [2.75, 16.49, 27.25], [2.22, 0.81, 26.73], [0.53, 3.13, 36.49], [2.47, 3.12, 35.65], [4.45, 3.08, 35.0], [2.71, 2.93, 33.63], [4.69, 2.89, 32.88], [0.89, 2.87, 32.2], [4.87, 2.7, 30.81], [1.06, 2.68, 30.12], [3.01, 2.63, 29.43], [1.06, 2.59, 28.02], [0.32, 0.72, 27.34], [5.04, 2.4, 26.63], [3.36, 4.86, 36.49], [5.3, 4.85, 35.65], [1.51, 4.81, 35.0], [5.54, 4.66, 33.63], [1.75, 4.62, 32.88], [3.72, 4.6, 32.2], [1.93, 4.43, 30.81], [3.91, 4.39, 30.14], [0.07, 4.37, 29.4], [3.93, 4.25, 28.0], [3.03, 2.52, 27.3], [1.99, 4.2, 26.77], [0.42, 6.6, 36.49], [2.37, 6.58, 35.65], [4.34, 6.54, 35.0], [2.6, 6.39, 33.63], [4.58, 6.35, 32.88], [0.79, 6.33, 32.2], [4.77, 6.16, 30.81], [0.97, 6.12, 30.15], [2.92, 6.1, 29.48], [0.99, 6.02, 28.01], [0.05, 4.29, 27.25], [4.85, 6.2, 26.77], [3.26, 8.33, 36.49], [5.2, 8.31, 35.65], [1.4, 8.27, 35.0], [5.44, 8.12, 33.63], [1.64, 8.08, 32.88], [3.62, 8.06, 32.2], [1.85, 7.89, 30.81], [3.83, 7.87, 30.13], [0.03, 7.84, 29.44], [3.95, 7.72, 28.1], [2.98, 5.95, 27.42], [2.1, 7.63, 26.82], [0.32, 10.06, 36.49], [2.26, 10.04, 35.65], [4.24, 10.0, 35.0], [2.5, 9.86, 33.63], [4.48, 9.81, 32.88], [0.68, 9.79, 32.2], [4.7, 9.64, 30.81], [0.91, 9.6, 30.13], [2.88, 9.56, 29.41], [1.06, 9.53, 28.08], [0.19, 7.85, 27.31], [4.92, 9.45, 26.72], [3.15, 11.79, 36.49], [5.09, 11.77, 35.65], [1.3, 11.73, 35.0], [5.33, 11.59, 33.63], [1.54, 11.54, 32.88], [3.51, 11.52, 32.2], [1.76, 11.36, 30.81], [3.74, 11.33, 30.12], [-0.07, 11.29, 29.42], [3.81, 11.21, 28.03], [3.03, 9.38, 27.27], [2.02, 11.06, 26.61], [0.21, 13.52, 36.49], [2.15, 13.5, 35.65], [4.13, 13.46, 35.0], [2.39, 13.32, 33.63], [4.37, 13.27, 32.88], [0.57, 13.25, 32.2], [4.59, 13.09, 30.81], [0.8, 13.05, 30.14], [2.74, 13.03, 29.43], [0.86, 12.92, 28.02], [0.04, 11.15, 27.29], [4.76, 12.86, 26.82], [3.05, 15.25, 36.49], [4.99, 15.23, 35.65], [1.19, 15.19, 35.0], [5.22, 15.05, 33.63], [1.43, 15.0, 32.88], [3.41, 14.98, 32.2], [1.64, 14.83, 30.81], [3.62, 14.79, 30.14], [-0.2, 14.76, 29.45], [3.69, 14.69, 28.0], [2.78, 12.92, 27.3], [1.82, 14.73, 26.85], [0.11, 16.98, 36.49], [2.05, 16.96, 35.65], [4.03, 16.92, 35.0], [2.28, 16.78, 33.63], [4.26, 16.73, 32.88], [0.47, 16.71, 32.2], [4.46, 16.56, 30.81], [0.67, 16.53, 30.12], [2.64, 16.49, 29.42], [0.8, 16.4, 28.08], [-0.06, 14.65, 27.35], [4.68, 16.29, 26.8]], "largest_force_eV_per_A": 0.045}, "notes_on_the_results": {"warnings": ["The Fermi level has reached r²SCAN's own conduction band, whose carriers hold it back, so the barriers are less sure. The edges are read just behind the relaxed atoms.", "The crystals have begun to react or mix, and the values include that. These atoms have lost at least half of their shortest bonds to their own crystal, and are bonded to the other: 1 O of Pb₂ZrTiO₆ (from Ti to Zr).", "The comparison with measurements had no search of the whole zone, and took every spin–orbit shift from r²SCAN, so it doesn't test how the edges of Pb₂ZrTiO₆ are found here."]}, "run_times": ["structure search with the learned potential PET-MAD and D3 (270 atoms): 702 s on 16 vCPUs (Intel Xeon).", "r²SCAN+rVV10 potentials and edges of a bulk crystal in our DFT code (10 atoms): 7 s on 16 vCPUs (AMD EPYC).", "HSE06 band edges of a bulk crystal in our DFT code (10 atoms): 39 s on 16 vCPUs (Intel Xeon).", "r²SCAN+rVV10 relaxation of a slab in our DFT code, 5 runs (120 to 270 atoms): 161 to 2,371 s each on 16 vCPUs (AMD EPYC, Intel Xeon).", "r²SCAN+rVV10 single point of a slab in our DFT code, 2 runs (270 atoms): 195 to 244 s each on 60 vCPUs (AMD EPYC).", "r²SCAN+rVV10 single point of a slab in our DFT code, 3 runs (120 to 150 atoms): 65 to 209 s each on 16 vCPUs (AMD EPYC, Intel Xeon).", "HSE06 band edges of Pb₂ZrTiO₆, at listed points and over the zone, in our DFT code (10 atoms): 21 s on 16 vCPUs (AMD EPYC).", "HSE06 band edges of Pb₂ZrTiO₆ over the zone, without and with spin–orbit coupling, each started from r²SCAN, in our DFT code (10 atoms): 351 s on 16 vCPUs (Intel Xeon)."]}